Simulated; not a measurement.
{"formula": "Mg17Ga12", "space_group": "I-43m", "property": "orbital make-up of the electronic states", "method": {"name": "r²SCAN, with Löwdin's projections of the states", "program": "our DFT code", "known_error": "In our tests on 61 crystals, our DFT code and VASP agreed within 0.05 eV on a centre and 1 point on a share nine times in ten, but another choice of orbitals often changes a share by 10 to 60% of itself, and typically moves a centre by 0.1 eV, or by 0.3 for an early metal's d and 0.7 for a metal's p."}, "notes": ["Our DFT code projects the states on free atoms' orbitals, made orthogonal by Löwdin's method, and our own script averages over energy, so counts and shares are approximate.", "A shell's centre is the mean energy of the middle 80% of its filled states, over all its element's atoms, and its marks are the means around their 10% and 90% points. Its count includes its share of the bonds, so a formally empty shell has one too.", "Energies are from the Fermi level, and states are counted down to −17 eV. A shell may have gaps between its marks, so its centre is a mean and needn't be a level. Weight in a distant band can pull a mark far out, and the centre too.", "Densities of states are of both spins, and are converged to about 5%, except beside narrow peaks and in dips. Those at the Fermi level are averaged over about 0.1 eV, so beside a steep edge they take in its tail."], "caution": "Some of these results are doubtful; see the notes after them.", "structure": {"cell": {"a": 10.376}, "sites": [["Mg", "2a", 0, 0, 0], ["Mg", "8c", 0.1695, 0.1695, 0.1695], ["Mg", "24g", 0.1464, 0.1464, 0.4613], ["Ga", "24g", 0.0902, 0.0902, 0.7207]], "relaxed_in": "r²SCAN", "starting_structure": "a guess, made by putting other elements into another crystal's structure, and relaxing or resizing it with learned potentials"}, "values": {"filled_shells": {"Ga 4s": {"electrons_per_atom": 1.4, "centre_eV": -6.36, "lower_mark_eV": -9.4, "upper_mark_eV": -1.6}, "Ga 4p": {"electrons_per_atom": 3.0, "centre_eV": -3.33, "lower_mark_eV": -7.2, "upper_mark_eV": -0.9}}, "states_at_the_fermi_level_per_eV_per_atom": 0.32, "mean_states_per_eV_per_atom_in_ranges_from_the_fermi_level": {"−1.5 to 0 eV": 0.33, "−0.3 to 0 eV": 0.33, "0 to 0.3 eV": 0.27, "0 to 1.5 eV": 0.37}, "shares_at_the_fermi_level_percent": {"Ga 4p": 40, "Ga 4s": 13, "the rest": 47}, "states_at_the_fermi_level_per_eV_per_atom_of_its_element": {"Ga 4s": 0.1, "Ga 4p": 0.3}}, "ground_state": {"method": "r²SCAN", "program": "our DFT code", "energy_above_hull_meV_per_atom": 52, "magnetic_order": "none"}, "notes_on_the_results": {"notes": ["Within 1.5 eV of the Fermi level the density of states, per eV and atom and averaged over about 0.1 eV, is highest (0.43) at +0.95 eV. Within 1.5 eV of the Fermi level it is lowest (0.24) at −0.65 eV.", "The rest of the states lies in shells that aren't named, such as most elements' outer s, or in no orbital, as between the atoms. At the Fermi level it is so large that the named shells are a poor description. Most metals' empty p shells aren't projected on, so their neighbours' counts and shares take in part of that weight."]}, "run_times": {"this_property": ["Our DFT code, r²SCAN single point with density of states (29 atoms, 5×5×5 k-mesh, 9×9×9 k-mesh for the density of states): 90 s on 16 vCPUs (Intel Xeon)."]}}